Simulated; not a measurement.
{"reaction": "RhCp(CO)2 + AlH3 → RhH(CO)2 + AlH2Cp", "what": "Exchange of ligands in the gas: Cp on Rh changes places with H on the Al of AlH3.", "abbreviations": {"Cp": "cyclopentadienyl, C5H5"}, "about": "One reaction of two uncharged molecules in the gas. The first is a precursor for atomic layer or chemical vapour deposition, a fragment of one or the product of its earlier exchanges, and the other a co-reactant, etchant, by-product or radical that it may meet. Such reactions run where doses overlap, and are only analogues of those on a surface. The reaction was listed by rule, so the same pair may react faster in another way, and its molecules may never have been made. Each is taken as a monomer, though some, such as BH3 and many of Al's, dimerise. Formulas show which atoms are joined, and no multiple bonds.", "method": {"program": "PySCF 2.15.1, in Gaussian basis sets with density fitting. Elements beyond Kr have scalar-relativistic core potentials, and lighter ones no relativity.", "search": "The learned potential OrbMol-v2 searched each molecule's shapes, conformers and spins. It sought the path from random guesses with the bonds half made, and by drawing the free molecules together, and followed each saddle down on both sides. Isomers of one complex are taken to interconvert freely.", "structures": "The lowest few forms of each molecule and the lowest path's saddles were relaxed in ωB97X-D3(BJ), in def2-TZVP with def2-SVP on C and H. So were that path's intermediates, and the reactants' complex and the deepest one where the potential binds them by over 34 kJ/mol, in one whole spin. That functional also gave the harmonic vibrations (by finite differences), the dipoles, the Mayer bond orders and the Hirshfeld charges, whose free atoms are spherical, spin-restricted Hartree–Fock ones.", "energies": "Single points on those structures in def2-TZVPD, with no counterpoise correction. ωB97M-V is the main method, and each molecule has the spin that is lowest in it. Open shells are unrestricted, and so is a singlet saddle, pair's complex or molecule with a partly filled d shell, where ωB97X-D3(BJ) finds that lower. Those states were tested for stability only in that functional, from which the others start. The d⁰ molecules of Cr, Ru and Os were tested too, unless a doubt says otherwise, but are taken as open shells only where all four functionals prefer that by 8 kJ/mol or more, since exact exchange favours it. Other singlet molecules are restricted and untested. r²SCAN has no exact exchange, and usually puts barriers too low. Spin–orbit coupling is left out, but for the levels of free O, OH and halogen atoms, which are from separate first-order PBE0 runs in our DFT code.", "CCSD(T)": "On restricted Hartree–Fock orbitals with a frozen core, in def2-TZVPP, plus MP2's change on going to def2-QZVPP. It isn't extrapolated to a complete basis. Transition metals' outer s and p shells, and the d shells of Ga to Br and In to I, are correlated in these valence bases with no counterpoise correction, which overbinds their saddles and complexes (by up to 26 kJ/mol, or 39%, in a few tests in MP2).", "thermal_terms": "Ideal gases at 1 bar, of rigid rotors with unscaled harmonic vibrations, each in one conformer. The entropy of modes under about 100 cm⁻¹ is damped by Grimme's formula. All the methods share these terms.", "rates": "Transition-state theory from the free reactants over each saddle, with Eckart's tunnelling. That is in series with their meeting, as hard spheres 5 Å across, and with the products' parting, by detailed balance with such a meeting (or for a single product, with its falling apart at kT/h). They're forward rates, in the limit of high pressure, with any complex in a steady state. An error of 10 kJ/mol changes one eightfold at 300 °C. The shared entropies' error can be tenfold too, and isn't in the spread."}, "known_errors": ["Against measurements on small molecules, ωB97M-V missed three of our five marks. Its reaction enthalpies are off by 7 kJ/mol on average (8%) in 27 cases with no transition metal, which passed, and by 20 (24%) in 14 with one, which missed. Its 16 rates of abstraction are off threefold on average, which passed. Its 12 other rates are off twentyfold, and their changes between like cases by 106%, which missed. The worst are its only two of transition metals: Ti(NMe2)4 with NH3 is ten million times too slow, for no known reason, and Fe(CO)4 with H2, which changes spin, 20,000 times too fast. Its 20 activation energies are off by 7 kJ/mol (42%), which missed. In that order CCSD(T), which lacks that Ti case, is off by 6%, 16%, elevenfold, eightfold and 21%. Four more cases have no calculated rate. Nearly all the rates are of silanes and germanes, and none is of Mo, W, Ru, Rh or Ir, nor of an exchange between centres, a silylation, an addition to an oxo or a transfer of O.", "In 47 random cases with a rate, most of them small, a separate search from other random starts gave one over ten times higher in 1 (2%), by 300,000 times, and over ten times lower in 2.", "DFT refines only the potential's lowest saddle for a stage, unless that fails. "], "molecules": {"RhCp(CO)2": {"spin": "singlet", "reacting_bonds": ["Rh–C 2.23 Å, order 0.39; summed over that group's 5 donor atoms, 1.68"], "charges_e": ["Rh +0.21"], "dipole_D": 2.34, "symmetry_number": 1}, "AlH3": {"spin": "singlet", "reacting_bonds": ["Al–H 1.59 Å, order 0.95"], "charges_e": ["Al +0.49"], "dipole_D": 0.0, "symmetry_number": 6}, "RhH(CO)2": {"spin": "singlet", "reacting_bonds": ["Rh–H 1.52 Å, order 0.92"], "charges_e": ["Rh +0.08"], "dipole_D": 1.56, "symmetry_number": 1}, "AlH2Cp": {"spin": "singlet", "reacting_bonds": ["Al–C 2.23 Å, order 0.35; summed over that group's 5 donor atoms, 1.88"], "charges_e": ["Al +0.40"], "dipole_D": 1.88, "symmetry_number": 1}}, "reaction_enthalpy_at_298_K_kJ_mol": {"ωB97M-V": 88.0, "PW6B95-D3(BJ)": 82.1, "PBE0-D3(BJ)": 86.6, "r²SCAN-D4": 96.6, "CCSD(T)": 116.7, "range": "34.6 kJ/mol, 37% of their mean size", "signs": "agree"}, "of_which_zero_point_kJ_mol": 1.2, "reaction_entropy_at_298_K_J_mol_K": 44.4, "ωB97M-V_reaction_free_energy_at_1_bar_kJ_mol": {"100 °C": 71.4, "200 °C": 66.8, "300 °C": 62.2, "400 °C": 57.6}, "paths": [{"whole_spin": "singlet", "tries": 128, "path": "The lowest found. A lower one may exist.", "stages": [{"saddle_between": "the reactants' complex and the products' complex, by descents in DFT", "imaginary_mode_cm-1": "119i", "enthalpy_over_the_free_reactants_at_298_K_kJ_mol": {"ωB97M-V": -0.4, "PW6B95-D3(BJ)": 1.1, "PBE0-D3(BJ)": -8.7, "r²SCAN-D4": -12.4, "range": "13.5 kJ/mol, of values near zero", "signs": "too near zero to tell"}, "of_which_zero_point_kJ_mol": 7.3, "entropy_at_298_K_J_mol_K": -157.1, "parting": ["Rh–C 2.18 Å, order 0.51; summed over that group's 5 donor atoms, 0.97", "Al–H 1.93 Å, order 0.31"], "forming": ["Rh–H 1.64 Å, order 0.62", "Al–C 2.77 Å, order 0.16"], "other_bonds_between_the_two": ["Rh–Al 2.34 Å, order 0.75"], "charge_on_the_first_reactants_atoms_e": 0.05, "structure_Å": "Rh 0.00 0.00 0.00; C 0.02 1.51 1.89; H -1.05 1.72 1.95; C 1.03 2.45 1.73; H 0.88 3.51 1.54; C 2.31 1.80 1.91; H 3.28 2.29 1.82; C 2.10 0.46 2.13; H 2.86 -0.30 2.31; C 0.65 0.20 2.08; H 0.20 -0.52 2.78; C 1.75 0.53 -0.72; O 2.74 0.76 -1.21; C -0.72 -0.37 -1.71; O -1.17 -0.66 -2.72; Al -0.13 -2.17 0.86; H -1.36 -0.70 0.60; H 0.30 -3.28 -0.20; H -0.52 -2.68 2.31"}], "lowest_complexes_found": [{"what": "the products' complex", "enthalpy_over_the_free_reactants_at_298_K_kJ_mol": {"ωB97M-V": -102.8, "PW6B95-D3(BJ)": -103.1, "PBE0-D3(BJ)": -110.6, "r²SCAN-D4": -105.0, "range": "7.8 kJ/mol, 7% of their mean size", "signs": "agree"}, "entropy_at_298_K_J_mol_K": -137.5, "parting": ["Rh–C 3.74 Å, order 0.00", "Al–H 1.84 Å, order 0.39"], "forming": ["Rh–H 1.67 Å, order 0.50", "Al–C 2.12 Å, order 0.56; summed over that group's 5 donor atoms, 1.62"], "other_bonds_between_the_two": ["Rh–Al 2.52 Å, order 0.44", "Rh–H 1.67 Å, order 0.50"], "charge_on_the_first_reactants_atoms_e": 0.01}, {"what": "the reactants' complex", "enthalpy_over_the_free_reactants_at_298_K_kJ_mol": {"ωB97M-V": -69.2, "PW6B95-D3(BJ)": -68.3, "PBE0-D3(BJ)": -70.1, "r²SCAN-D4": -69.3, "range": "1.8 kJ/mol, 3% of their mean size", "signs": "agree"}, "entropy_at_298_K_J_mol_K": -159.4, "parting": ["Rh–C 2.21 Å, order 0.43; summed over that group's 5 donor atoms, 1.85", "Al–H 1.60 Å, order 0.94"], "forming": ["Rh–H 3.33 Å, order 0.02", "Al–C 3.14 Å, order 0.06"], "other_bonds_between_the_two": ["Rh–Al 2.66 Å, order 0.33"], "charge_on_the_first_reactants_atoms_e": 0.39}, {"what": "an intermediate with both the old and the new bonds, off the path that was found", "enthalpy_over_the_free_reactants_at_298_K_kJ_mol": {"ωB97M-V": -53.1, "PW6B95-D3(BJ)": -55.2, "PBE0-D3(BJ)": -63.3, "r²SCAN-D4": -62.4, "range": "10.2 kJ/mol, 17% of their mean size", "signs": "agree"}, "entropy_at_298_K_J_mol_K": -151.0, "parting": ["Rh–C 2.33 Å, order 0.34; summed over that group's 5 donor atoms, 0.71", "Al–H 1.78 Å, order 0.37"], "forming": ["Rh–H 1.65 Å, order 0.56", "Al–C 2.11 Å, order 0.57; summed over that group's 5 donor atoms, 0.84"], "other_bonds_between_the_two": ["Rh–Al 2.66 Å, order 0.34"], "charge_on_the_first_reactants_atoms_e": 0.15}]}], "rates": {"°C": [100, 200, 300, 400], "log10_rate_constant_cm3_per_molecule_and_s": {"ωB97M-V": [-19.5, -16.9, -15.2, -14.4], "PW6B95-D3(BJ)": [-18.7, -16.2, -14.8, -14.4], "PBE0-D3(BJ)": [-19.3, -16.7, -15.0, -14.0], "r²SCAN-D4": [-20.7, -17.8, -15.9, -14.6], "range": [2.0, 1.6, 1.1, 0.6]}, "ωB97M-V_log10_chance_per_collision": [-10.2, -7.6, -5.9, -5.1], "ωB97M-V_limited_at_300_°C_by": "the products' parting, so this is only a ceiling, and the need to line up can make the real rate far lower", "ωB97M-V_tunnelling_factor_at_the_highest_saddle": [1.0, 1.0, 1.0, 1.0]}, "doubts": ["Some of these results are doubtful; see the notes after them."], "notes_on_the_results": {"doubts": ["On the potential the singlet saddle's descent towards the reactants stops in a strained form, about 42 kJ/mol over them. The way between the two wasn't sought, so the barrier may be higher.", "Its highest saddle lies below the free reactants in electronic energy, where transition-state theory overstates the rate. No barrier was sought on the way into the complex before it."]}, "run_times": ["search over shapes, conformers and spins, with the learned potential OrbMol-v2, 4 runs (4 to 15 atoms): 13 to 73 s each on 4 vCPUs (AMD EPYC, Intel Xeon).", "ωB97X-D3(BJ) relaxations and vibrations, and single points in four functionals, in PySCF (15 atoms): 1,182 s on 8 vCPUs (AMD EPYC).", "ωB97X-D3(BJ) relaxations and vibrations, and single points in four functionals, in PySCF, 2 runs (4 to 13 atoms): 15 to 369 s each on 4 vCPUs (AMD EPYC, Intel Xeon).", "ωB97X-D3(BJ) relaxations and vibrations, and single points in four functionals, in PySCF (6 atoms): 927 s on 16 vCPUs (AMD EPYC).", "search for a reaction's path, with the learned potential OrbMol-v2, 2 runs (19 atoms): 421 to 741 s each on 16 vCPUs (AMD EPYC, Intel Xeon).", "ωB97X-D3(BJ) saddle search and vibrations, and single points in four functionals, in PySCF, 2 runs (19 atoms): 6,335 to 7,962 s each on 8 vCPUs (Intel Xeon).", "ωB97X-D3(BJ) relaxation of a complex, its vibrations, and single points in four functionals, in PySCF, 3 runs (19 atoms): 1,640 to 2,149 s each on 8 vCPUs (AMD EPYC, Intel Xeon).", "CCSD(T) in a triple-zeta basis, and MP2 in that and a quadruple-zeta one, in PySCF (15 atoms): 4,717 s on 32 vCPUs (Intel Xeon).", "CCSD(T) in a triple-zeta basis, and MP2 in that and a quadruple-zeta one, in PySCF (4 atoms): 7 s on 4 vCPUs (AMD EPYC).", "CCSD(T) in a triple-zeta basis, and MP2 in that and a quadruple-zeta one, in PySCF, 2 runs (6 to 13 atoms): 528 to 626 s each on 8 vCPUs (AMD EPYC)."]}